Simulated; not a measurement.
{"series": "Wet etching of Hf(OH)₃–OHf(OH)₃ by OH⁻", "what_changes": "the number of explicit waters", "about": "These values are gathered from the members' own records, and the series may have further members that aren't given here. A pair of members is compared in the methods that have both. The methods disagree on it if two put it in opposite orders, each by more than any stated margin, and it's otherwise too close to tell if one is within that margin. Signs are counted likewise. A percentage is null where the mean size is within the margin. Agreement between methods doesn't show that they're right.", "quantities": [{"quantity": "the free-energy barrier at 25 °C, in kJ/mol, as the largest rise from the separate reactants, their complex or an intermediate", "methods_and_checks": ["Each cluster is a free molecule, whose name gives the bond that breaks after a dash, or as atoms 1 and 2 of its SMILES, and one step's rate isn't a film's etch rate. The functionals' values are def2-TZVPD single points by PySCF 2.15.1, in SMD water unless another continuum is named, on B3LYP-D4's structures, which a learned potential proposed, and with B3LYP-D4's vibrations. Any CCSD(T) is Psi4 1.11's DLPNO, with MP2's correction to the basis limit and ωB97M-V's solvation. The separate reactants are the cluster alone, and the etchant with its waters, each at 1 mol/L but for water, which is pure. Every method's barrier is along the path whose top is the lowest found by ωB97M-V, though it may start from a minimum beside that path, and every method's highest free energy is on that same path, which needn't be the lowest by the other methods. These calculations missed their check against measurements. ωB97M-V's barriers are 13 kJ/mol (17%) off on average for molecules in water, and order 49 of 53 clearly different pairs rightly, but its differences are about as far off as the measured ones are large. Against films' etch rates it's 27 kJ/mol (30%) off for Si, Ge and their compounds, and 44 (54%) too low for metals' oxides. It orders only 24 of 35 clear pairs of films rightly, and wrongly makes nitride faster than silica in dilute HF, and Ge slower than Si in H₂O₂.", "A metal starts with at most four neighbours here, fewer than it has in many solids, and so may react far more easily than its film. Its levels include its uptake of water, which is taken to be fast, so they aren't like for like with a nonmetal's. It can take up only the case's own few waters, which it shares with any second metal, so it may still have too few.", {"for": ["no further water molecules", "1 further water molecule"], "about": "The continuum alone hydrates a small ion too weakly, so with few waters the separate reactants lie too high, by tens of kJ/mol where there are none, and the levels above them are too low. The barrier can still be much higher, with so little water to carry a proton or hydrate the group that leaves."}, "Water's own path also runs in such a bath, so a barrier above water's doesn't mean that this etchant slows the step."], "members": [{"member": "no further water molecules", "note": "Hydrolysis.", "ωB97M-V": 99.7, "PBE0-D3(BJ)": 88.5, "r²SCAN-D4": 89.5, "LC-ωPBE-D3(BJ)": 100.2, "ωB97M-V in C-PCM": 121.7}, {"member": "1 further water molecule", "note": "Hydrolysis.", "ωB97M-V": 59.3, "PBE0-D3(BJ)": 48.5, "r²SCAN-D4": 51.5, "LC-ωPBE-D3(BJ)": 58.0, "ωB97M-V in C-PCM": 77.8}, {"member": "2 further water molecules", "note": "Hydrolysis.", "ωB97M-V": 57.2, "PBE0-D3(BJ)": 50.2, "r²SCAN-D4": 50.5, "LC-ωPBE-D3(BJ)": 57.4, "ωB97M-V in C-PCM": 78.7}, {"member": "3 further water molecules", "note": "Hydrolysis.", "ωB97M-V": 55.5, "PBE0-D3(BJ)": 48.6, "r²SCAN-D4": 48.5, "LC-ωPBE-D3(BJ)": 56.0, "ωB97M-V in C-PCM": 60.8}, {"member": "4 further water molecules", "note": "Hydrolysis.", "ωB97M-V": 56.4, "PBE0-D3(BJ)": 57.8, "r²SCAN-D4": 54.3, "LC-ωPBE-D3(BJ)": 58.5, "ωB97M-V in C-PCM": 53.3}, {"member": "6 further water molecules", "note": "Hydrolysis.", "ωB97M-V": 50.9, "PBE0-D3(BJ)": 50.2, "r²SCAN-D4": 46.4, "LC-ωPBE-D3(BJ)": 53.3, "ωB97M-V in C-PCM": 42.0}], "agreement": {"margin": 4.0, "all methods": {"on_each_member's_sign": {"agree": 6, "disagree": 0}, "on_each_pair's_order": {"agree": 6, "disagree": 3, "too_close_to_tell": 6}}, "PBE0-D3(BJ) against ωB97M-V": {"on_each_member's_sign": {"agree": 6, "disagree": 0}, "on_each_pair's_order": {"agree": 6, "disagree": 0, "too_close_to_tell": 9}, "mean_difference": -5.87, "mean_absolute_difference_as_percent_of_the_mean_size": 10.0, "mean_absolute_difference_in_changes_between_members_as_percent_of_their_mean_size": 36.5}, "r²SCAN-D4 against ωB97M-V": {"on_each_member's_sign": {"agree": 6, "disagree": 0}, "on_each_pair's_order": {"agree": 8, "disagree": 0, "too_close_to_tell": 7}, "mean_difference": -6.38, "mean_absolute_difference_as_percent_of_the_mean_size": 10.1, "mean_absolute_difference_in_changes_between_members_as_percent_of_their_mean_size": 19.8}, "LC-ωPBE-D3(BJ) against ωB97M-V": {"on_each_member's_sign": {"agree": 6, "disagree": 0}, "on_each_pair's_order": {"agree": 8, "disagree": 0, "too_close_to_tell": 7}, "mean_difference": 0.733, "mean_absolute_difference_as_percent_of_the_mean_size": 1.8, "mean_absolute_difference_in_changes_between_members_as_percent_of_their_mean_size": 9.4}, "ωB97M-V in C-PCM against ωB97M-V": {"on_each_member's_sign": {"agree": 6, "disagree": 0}, "on_each_pair's_order": {"agree": 9, "disagree": 0, "too_close_to_tell": 6}, "mean_difference": 9.22, "mean_absolute_difference_as_percent_of_the_mean_size": 20.9, "mean_absolute_difference_in_changes_between_members_as_percent_of_their_mean_size": 94.3}}}, {"quantity": "the path's highest free energy above the separate reactants at 25 °C, in kJ/mol", "methods_and_checks": ["Each cluster is a free molecule, whose name gives the bond that breaks after a dash, or as atoms 1 and 2 of its SMILES, and one step's rate isn't a film's etch rate. The functionals' values are def2-TZVPD single points by PySCF 2.15.1, in SMD water unless another continuum is named, on B3LYP-D4's structures, which a learned potential proposed, and with B3LYP-D4's vibrations. Any CCSD(T) is Psi4 1.11's DLPNO, with MP2's correction to the basis limit and ωB97M-V's solvation. The separate reactants are the cluster alone, and the etchant with its waters, each at 1 mol/L but for water, which is pure. Every method's barrier is along the path whose top is the lowest found by ωB97M-V, though it may start from a minimum beside that path, and every method's highest free energy is on that same path, which needn't be the lowest by the other methods. These calculations missed their check against measurements. ωB97M-V's barriers are 13 kJ/mol (17%) off on average for molecules in water, and order 49 of 53 clearly different pairs rightly, but its differences are about as far off as the measured ones are large. Against films' etch rates it's 27 kJ/mol (30%) off for Si, Ge and their compounds, and 44 (54%) too low for metals' oxides. It orders only 24 of 35 clear pairs of films rightly, and wrongly makes nitride faster than silica in dilute HF, and Ge slower than Si in H₂O₂.", "A metal starts with at most four neighbours here, fewer than it has in many solids, and so may react far more easily than its film. Its levels include its uptake of water, which is taken to be fast, so they aren't like for like with a nonmetal's. It can take up only the case's own few waters, which it shares with any second metal, so it may still have too few.", {"for": ["no further water molecules", "1 further water molecule"], "about": "The continuum alone hydrates a small ion too weakly, so with few waters the separate reactants lie too high, by tens of kJ/mol where there are none, and the levels above them are too low. The barrier can still be much higher, with so little water to carry a proton or hydrate the group that leaves."}, "Water's own path also runs in such a bath, so a barrier above water's doesn't mean that this etchant slows the step."], "members": [{"member": "no further water molecules", "ωB97M-V": 2.7, "PBE0-D3(BJ)": -2.5, "r²SCAN-D4": -11.3, "LC-ωPBE-D3(BJ)": 7.7, "ωB97M-V in C-PCM": -30.2}, {"member": "1 further water molecule", "ωB97M-V": -48.8, "PBE0-D3(BJ)": -39.5, "r²SCAN-D4": -50.1, "LC-ωPBE-D3(BJ)": -42.8, "ωB97M-V in C-PCM": -86.4}, {"member": "2 further water molecules", "ωB97M-V": -66.3, "PBE0-D3(BJ)": -44.9, "r²SCAN-D4": -62.1, "LC-ωPBE-D3(BJ)": -57.4, "ωB97M-V in C-PCM": -98.1}, {"member": "3 further water molecules", "ωB97M-V": -95.5, "PBE0-D3(BJ)": -65.9, "r²SCAN-D4": -88.1, "LC-ωPBE-D3(BJ)": -86.3, "ωB97M-V in C-PCM": -148.0}, {"member": "4 further water molecules", "ωB97M-V": -96.4, "PBE0-D3(BJ)": -60.8, "r²SCAN-D4": -85.6, "LC-ωPBE-D3(BJ)": -87.0, "ωB97M-V in C-PCM": -156.4}, {"member": "6 further water molecules", "ωB97M-V": -106.1, "PBE0-D3(BJ)": -70.1, "r²SCAN-D4": -96.4, "LC-ωPBE-D3(BJ)": -94.7, "ωB97M-V in C-PCM": -166.4}], "agreement": {"margin": 4.0, "all methods": {"on_each_member's_sign": {"agree": 5, "disagree": 1}, "on_each_pair's_order": {"agree": 14, "disagree": 1}}, "PBE0-D3(BJ) against ωB97M-V": {"on_each_member's_sign": {"agree": 5, "disagree": 0, "too_close_to_tell": 1}, "on_each_pair's_order": {"agree": 14, "disagree": 0, "too_close_to_tell": 1}, "mean_difference": 21.1, "mean_absolute_difference_as_percent_of_the_mean_size": 33.0, "mean_absolute_difference_in_changes_between_members_as_percent_of_their_mean_size": 40.9}, "r²SCAN-D4 against ωB97M-V": {"on_each_member's_sign": {"agree": 5, "disagree": 0, "too_close_to_tell": 1}, "on_each_pair's_order": {"agree": 14, "disagree": 0, "too_close_to_tell": 1}, "mean_difference": 2.8, "mean_absolute_difference_as_percent_of_the_mean_size": 11.4, "mean_absolute_difference_in_changes_between_members_as_percent_of_their_mean_size": 22.4}, "LC-ωPBE-D3(BJ) against ωB97M-V": {"on_each_member's_sign": {"agree": 5, "disagree": 0, "too_close_to_tell": 1}, "on_each_pair's_order": {"agree": 14, "disagree": 0, "too_close_to_tell": 1}, "mean_difference": 8.32, "mean_absolute_difference_as_percent_of_the_mean_size": 12.0, "mean_absolute_difference_in_changes_between_members_as_percent_of_their_mean_size": 5.9}, "ωB97M-V in C-PCM against ωB97M-V": {"on_each_member's_sign": {"agree": 5, "disagree": 0, "too_close_to_tell": 1}, "on_each_pair's_order": {"agree": 14, "disagree": 0, "too_close_to_tell": 1}, "mean_difference": -45.9, "mean_absolute_difference_as_percent_of_the_mean_size": 66.2, "mean_absolute_difference_in_changes_between_members_as_percent_of_their_mean_size": 33.3}}}]}